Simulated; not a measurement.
{"series": "Local modes of Mg_Si–P_Si(-1) across hosts", "what_changes": "the host", "about": "These values are gathered from the members' own records, and the series may have further members that aren't given here. A pair of members is compared in the methods that have both. The methods disagree on it if two put it in opposite orders, each by more than any stated margin, and it's otherwise too close to tell if one is within that margin. Signs are counted likewise. A percentage is null where the mean size is within the margin. Agreement between methods doesn't show that they're right.", "quantities": [{"quantity": "the harmonic wavenumber of the highest local vibrational mode of the defect's light atoms and their neighbours, in cm⁻¹", "methods_and_checks": ["Plane-wave PAW DFT in VASP, by finite displacements, in cells of 64 to 224 sites. Each method relaxes the defect itself, on one fixed lattice. A mode counts as local only outside the host's phonon bands, so a defect with none may still vibrate faster than one whose mode lies in a gap between them. Another method's value is for the mode that is highest in r²SCAN, though it may not be that method's own highest. It's r²SCAN's value times their ratio, which may be from a smaller cell or fewer k-points. A small v is a vacancy. For modes of heavier atoms, r²SCAN passed a check against 45 measured lines in semiconductors, with none in an oxide. It found no mode for one. Its harmonic values of the rest were 2.0% off on average and 9% at worst, and its changes between defects in one host were 8% off, with the right sign in 269 of the 270 that were over 3%. HSE06 was about 2% off, and PBEsol and RPBE 3 to 4% too low."], "members": [{"member": "4H-SiC", "note": "In r²SCAN it lies 2% above the host's phonon bands, but so near them that the longest longitudinal optical waves, which the cell lacks, may reach it. It's mostly a motion of the atoms about the light ones.", "r²SCAN": 971.0, "HSE06": 979.0, "PBEsol": 957.0, "RPBE": 959.0}, {"member": "α-quartz SiO₂", "note": "In r²SCAN it lies 5% above the host's phonon bands, but so near them that the longest longitudinal optical waves, which the cell lacks, may reach it. The light atom with the largest share is P (36%), which is nearest to O at 1.47 Å and O at 1.55 Å.", "r²SCAN": 1293.0, "HSE06": 1311.0, "PBEsol": 1264.0, "RPBE": 1248.0}, {"member": "β-Si₃N₄", "note": "In r²SCAN it lies 8% above the host's phonon bands. It's mostly a motion of the atoms about the light ones.", "r²SCAN": 1214.0, "HSE06": 1221.0, "PBEsol": 1199.0, "RPBE": 1205.0}], "agreement": {"margin": 10.0, "all methods": {"on_each_member's_sign": {"agree": 3, "disagree": 0}, "on_each_pair's_order": {"agree": 3, "disagree": 0}}, "HSE06 against r²SCAN": {"on_each_member's_sign": {"agree": 3, "disagree": 0}, "on_each_pair's_order": {"agree": 3, "disagree": 0}, "mean_difference": 11.0, "mean_absolute_difference_as_percent_of_the_mean_size": 0.9, "mean_absolute_difference_in_changes_between_members_as_percent_of_their_mean_size": 3.4}, "PBEsol against r²SCAN": {"on_each_member's_sign": {"agree": 3, "disagree": 0}, "on_each_pair's_order": {"agree": 3, "disagree": 0}, "mean_difference": -19.3, "mean_absolute_difference_as_percent_of_the_mean_size": 1.7, "mean_absolute_difference_in_changes_between_members_as_percent_of_their_mean_size": 4.7}, "RPBE against r²SCAN": {"on_each_member's_sign": {"agree": 3, "disagree": 0}, "on_each_pair's_order": {"agree": 3, "disagree": 0}, "mean_difference": -22.0, "mean_absolute_difference_as_percent_of_the_mean_size": 1.9, "mean_absolute_difference_in_changes_between_members_as_percent_of_their_mean_size": 11.2}}}]}